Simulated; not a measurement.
{"material": "Pm-3m ZrRu(110) on Pbcn CaNb₂O₆(100)", "family": "metals on semiconductors and insulators", "design": {"substrate": "CaNb2O6", "film": "ZrRu", "fit": 1}, "method": "One abrupt interface between two stoichiometric slabs in vacuum, at 0 K, with the film strained to the substrate. Indices are on the axes of each space group's standard setting. Each crystal was relaxed beforehand in r²SCAN+rVV10 in VASP. The learned potential PET-MAD ranked its faces and endings, and with D3 chose the arrangement, and but for magnetic metals and some other magnets set the film's thinning and inner displacements and each slab's far face, which DFT holds as they are. r²SCAN+rVV10 in our DFT code (PAW, 480 eV, dipole correction) relaxed up to 6 Å on each side of the interface, and the same atoms of each slab alone, for up to three pairs of endings. The values are those of the pair with the highest work of separation less the cost of its two cuts, which is the potential's less what the bare slabs gain in DFT. Band edges are those of the unstrained bulk crystals in HSE06, plus any spin–orbit shift from r²SCAN in VASP, lined up by the atoms' potentials in each slab's middle, and followed to the interface along any field there.", "check_against_measurements": {"summary": "The barriers were compared with published measurements on 249 pairs, whatever face was measured and with a pair's two barriers related by its measured gap, and were 0.45 eV off for electrons and 0.53 for holes (root mean square), with the largest misses on wide gaps. Their differences between two substrates under one metal beat predicting none, though for electrons only narrowly without the gaps of over 5 eV, but those between two metals on one substrate didn't: they were 0.44 eV off against 0.38, though 70% of those measured at 0.2 eV or more had the right sign. The works were compared with those of 62 pairs, mostly from liquid drops on ceramics or glass and then raised by 28% (the median by which the solid metals' calculated surface energies exceed their liquids' measured surface tensions), and were 0.76 J/m² too high on average, most of all on nitrides, SiC and diamond, and their differences were worse than predicting none (1.04 against 0.54 J/m²). The dipole is unchecked. Where two metals' barriers were calculated to differ by 0.65 eV or more, the measured difference was typically a third of that, so a ranking of metals is the calculation's, and may not hold in real contacts. The 25 electron barriers that were calculated at 0.6 eV or less, with 1.5 eV or more for holes, were 0.5 eV too low on average. About a fifth of the library was added after this comparison: most of its magnets, ordered alloys and semimetals, every crystal of over 24 atoms, and those with Pr, Nd or a noble gas. Eleven electron barriers with those metals, seven of them Cr's, were then 0.77 eV off, or 0.43 without Cr on BN, which was 2.2 eV too low. Three more were stopped unfinished.", "properties": {"electron barrier": {"bar": "missed, with an error in a change of substrate of 0.63 eV, against a bar of 0.40 and 1.31 for predicting no change", "least_change_taken_as_resolved": "0.65 eV"}, "hole barrier": {"bar": "missed, with an error in a change of substrate of 0.80 eV, against a bar of 0.40 and 1.71 for predicting no change", "least_change_taken_as_resolved": "0.8 eV"}}, "failed": {"a barrier's change between two metals on one substrate": "an error of 0.44 eV, against a bar of 0.40 and 0.38 for predicting no change", "work of separation": "an error in a change of 1.04 J/m², against a bar of 0.45 and 0.54 for predicting no change"}}, "known_limit": "Against measurements of liquid metals on crystals with a gap, this method's works of separation did worse than predicting no change. They are those of ideal, clean faces, and can be many times the measured ones, above all on diamond, SiC and nitrides.", "warnings": ["Only those faces of CaNb₂O₆ that have small cells were tried, so it may have one of lower energy.", "Nothing tests how far the two crystals would react in time, or whether this interface could be grown. Other faces, endings or oxygen contents can give very different values."], "caution": "Some of these results are doubtful; see the notes after them.", "substrate": {"formula": "CaNb2O6", "space_group": "Pbcn", "lattice_lengths_A": [14.981, 5.737, 5.206], "face": "(100)", "cells_in_the_ending": 1, "outer_planes_before_relaxing": "Ca, O₄ at 1.4 Å, Nb₂ at 2.5 Å (the cut goes through a plane of Ca₂, and leaves it partly filled, with Ca)", "on_the_relaxed_bare_face": "each element's outermost atom lies at a depth of 0.0 Å for Ca, 0.8 Å for O and 2.0 Å for Nb", "hse06_gap_eV": 5.28, "r2scan_rvv10_gap_without_spin_orbit_coupling_eV": 4.18, "spin_orbit_coupling_included": true, "bare_ionisation_energy_eV": 4.62, "bare_electron_affinity_eV": -0.66}, "film": {"formula": "ZrRu", "space_group": "Pm-3m", "lattice_lengths_A": [3.254, 3.254, 3.254], "face": "(110)", "cells_in_the_ending": 1, "outer_planes_before_relaxing": "ZrRu, ZrRu at 2.3 Å", "on_the_relaxed_bare_face": "each element's outermost atom lies at a depth of 0.0 Å for Zr and 0.2 Å for Ru", "note": "The lattice lengths are the unstrained crystal's, and the bare levels the strained film's.", "bare_work_function_eV": 4.29}, "fit": "6 cells of ZrRu(110) on 3 of CaNb₂O₆(100), with [1-11] along [010], in 89.6 Å² and 222 atoms; the film is strained by +1.8% and −2.0% in the plane and +0.0% along its normal", "values": {"electron_barrier_eV": 1.17, "hole_barrier_eV": 4.11, "work_of_separation_J_per_m2": 0.99, "shortest_distance_across_A": 2.13, "interface_dipole_eV": 3.78}, "standard_errors": {}, "definitions": {"electron_barrier_eV": "The substrate's conduction edge less the Fermi level.", "hole_barrier_eV": "The Fermi level less the substrate's valence edge.", "work_of_separation_J_per_m2": "The energy to part the interface into two relaxed slabs, with the film still strained.", "shortest_distance_across_A": "The shortest distance between an atom of the substrate and one of the film.", "interface_dipole_eV": "How far joining raises the film's levels against the substrate's, from where a common vacuum level puts them."}, "search": ["the learned potential PET-MAD, with D3's dispersion, relaxed 32 placings, and has a work of separation of 1.26 J/m² for this one", "CaNb₂O₆ ends, before relaxing and in one cell of its face, in Ca, O₄ at 1.4 Å, Nb₂ at 2.5 Å (the cut goes through a plane of Ca₂, and leaves it partly filled, with Ca)", "ZrRu ends, before relaxing and in one cell of its face, in ZrRu, ZrRu at 2.3 Å"], "other_endings": [], "bonding": "shortest distance across 2.13 Å (Zr–O, the film's atom first); contacts within 1.17 times their covalent radii and 0.7 Å of both atoms' shortest: Zr–O 3.3 per nm² at 2.13–2.25 Å, Ru–Ca 6.7 per nm² at 2.81–3.47 Å, Zr–Ca 3.3 per nm² at 3.10–3.45 Å", "structure": {"cell_A": [[0.0, 5.737, 0.0], [-15.619, 0.0, 0.0], [0.0, 0.0, 46.08]], "symbols": "Ca O O O O Nb Nb O O O O Nb Nb O O O O Ca Ca O O O O Nb Nb O O O O Nb Nb O O O O Ca Ca O O O O Nb Nb O O O O Nb Nb O O O O Ca Ca O O O O Nb Nb O O O O Nb Nb O O O O Ca Ca O O O O Nb Nb O O O O Nb Nb O O O O Ca Ca O O O O Nb Nb O O O O Nb Nb O O O O Ca Ca O O O O Nb Nb O O O O Nb Nb O O O O Ca Ca O O O O Nb Nb O O O O Nb Nb O O O O Ca Ca O O O O Nb Nb O O O O Nb Nb O O O O Ca Zr Ru Zr Ru Zr Ru Zr Ru Zr Ru Zr Ru Zr Ru Zr Ru Zr Ru Zr Ru Zr Ru Zr Ru Zr Ru Zr Ru Zr Ru Zr Ru Zr Ru Zr Ru Zr Ru Zr Ru Zr Ru Zr Ru Zr Ru Zr Ru Zr Ru Zr Ru Zr Ru Zr Ru Zr Ru Zr Ru", "substrate_atoms": 162, "positions_from_the_learned_potential_A": [[-6.43, 4.19, 6.59], [-7.25, 2.34, 7.38], [-9.83, 3.45, 7.52], [-5.35, 0.3, 7.58], [-7.86, 5.35, 7.68], [-6.76, 1.12, 8.57], [-9.36, 4.71, 8.68], [-8.48, 0.84, 9.76], [-5.86, 4.96, 9.81], [-5.86, 2.09, 9.99], [-8.46, 3.67, 10.04], [-9.38, 1.8, 11.18], [-6.77, 3.94, 11.18], [-7.87, 2.48, 12.17], [-5.27, 3.26, 12.17], [-9.92, 0.54, 12.32], [-7.32, 5.2, 12.32], [-6.51, 1.29, 13.65], [-9.11, 4.45, 13.65], [-5.7, 5.2, 14.98], [-8.3, 0.54, 14.98], [-7.75, 3.26, 15.13], [-10.35, 2.48, 15.13], [-6.25, 3.94, 16.13], [-8.85, 1.79, 16.13], [-9.77, 3.66, 17.29], [-7.16, 2.08, 17.29], [-7.16, 4.95, 17.51], [-9.77, 0.79, 17.51], [-8.85, 4.66, 18.67], [-6.25, 1.07, 18.67], [-10.35, 5.35, 19.66], [-7.75, 0.39, 19.66], [-8.3, 3.41, 19.82], [-5.7, 2.33, 19.82], [-9.11, 1.58, 21.14], [-6.51, 4.16, 21.14], [-7.32, 2.33, 22.47], [-9.92, 3.41, 22.47], [-5.27, 0.39, 22.62], [-7.87, 5.35, 22.62], [-6.8, 1.03, 23.57], [-9.37, 4.61, 23.63], [-8.52, 0.69, 24.84], [-5.87, 4.85, 24.71], [-5.85, 1.96, 25.05], [-8.41, 3.49, 24.92], [-9.49, 1.54, 26.26], [-6.69, 3.68, 25.92], [-7.92, 2.3, 27.1], [-5.31, 3.08, 27.31], [-9.88, 0.43, 27.69], [-7.31, 4.99, 27.0], [-8.87, 4.08, 28.18], [-1.23, 4.19, 6.59], [-2.04, 2.34, 7.38], [-4.62, 3.45, 7.52], [-0.14, 0.3, 7.58], [-2.66, 5.35, 7.68], [-1.56, 1.12, 8.57], [-4.16, 4.71, 8.68], [-3.27, 0.84, 9.76], [-0.65, 4.96, 9.81], [-0.65, 2.09, 9.99], [-3.25, 3.67, 10.04], [-4.17, 1.8, 11.18], [-1.56, 3.94, 11.18], [-2.66, 2.48, 12.17], [-0.06, 3.26, 12.17], [-4.72, 0.54, 12.32], [-2.11, 5.2, 12.32], [-1.3, 1.29, 13.65], [-3.9, 4.45, 13.65], [-0.49, 5.2, 14.98], [-3.09, 0.54, 14.98], [-2.54, 3.26, 15.13], [-5.15, 2.48, 15.13], [-1.04, 3.94, 16.13], [-3.64, 1.79, 16.13], [-4.56, 3.66, 17.29], [-1.96, 2.08, 17.29], [-1.96, 4.95, 17.51], [-4.56, 0.79, 17.51], [-3.64, 4.66, 18.67], [-1.04, 1.07, 18.67], [-5.15, 5.35, 19.66], [-2.54, 0.39, 19.66], [-3.09, 3.41, 19.82], [-0.49, 2.33, 19.82], [-3.9, 1.58, 21.14], [-1.3, 4.16, 21.14], [-2.11, 2.33, 22.47], [-4.72, 3.41, 22.47], [-0.06, 0.39, 22.62], [-2.66, 5.35, 22.62], [-1.55, 1.12, 23.65], [-4.14, 4.68, 23.57], [-3.21, 0.85, 24.74], [-0.73, 5.05, 24.81], [-0.64, 2.19, 24.98], [-3.31, 3.75, 25.09], [-3.96, 1.89, 26.21], [-1.69, 4.15, 26.31], [-2.49, 2.53, 27.17], [-0.02, 3.63, 26.96], [-4.42, 0.44, 27.12], [-2.05, 5.28, 27.69], [-6.33, 0.93, 27.92], [-11.64, 4.19, 6.59], [-12.45, 2.34, 7.38], [-15.04, 3.45, 7.52], [-10.56, 0.3, 7.58], [-13.07, 5.35, 7.68], [-11.97, 1.12, 8.57], [-14.57, 4.71, 8.68], [-13.68, 0.84, 9.76], [-11.07, 4.96, 9.81], [-11.07, 2.09, 9.99], [-13.66, 3.67, 10.04], [-14.58, 1.8, 11.18], [-11.97, 3.94, 11.18], [-13.08, 2.48, 12.17], [-10.47, 3.26, 12.17], [-15.13, 0.54, 12.32], [-12.53, 5.2, 12.32], [-11.71, 1.29, 13.65], [-14.32, 4.45, 13.65], [-10.9, 5.2, 14.98], [-13.51, 0.54, 14.98], [-12.96, 3.26, 15.13], [-15.56, 2.48, 15.13], [-11.45, 3.94, 16.13], [-14.06, 1.79, 16.13], [-14.97, 3.66, 17.29], [-12.37, 2.08, 17.29], [-12.37, 4.95, 17.51], [-14.97, 0.79, 17.51], [-14.06, 4.66, 18.67], [-11.45, 1.07, 18.67], [-15.56, 5.35, 19.66], [-12.96, 0.39, 19.66], [-13.51, 3.41, 19.82], [-10.9, 2.33, 19.82], [-14.32, 1.58, 21.14], [-11.71, 4.16, 21.14], [-12.53, 2.33, 22.47], [-15.13, 3.41, 22.47], [-10.47, 0.39, 22.62], [-13.08, 5.35, 22.62], [-11.99, 1.02, 23.56], [-14.66, 4.7, 23.59], [-13.76, 0.84, 24.91], [-11.04, 4.86, 24.7], [-11.1, 1.91, 25.06], [-13.7, 3.67, 24.98], [-14.61, 2.06, 26.12], [-11.94, 3.85, 26.11], [-13.16, 2.75, 27.23], [-10.42, 3.14, 27.03], [-15.24, 1.21, 27.68], [-12.28, 5.29, 27.08], [-14.28, 5.0, 27.92], [-7.63, 1.89, 39.49], [-7.63, 4.76, 39.24], [-8.93, 3.8, 37.17], [-6.33, 2.85, 37.16], [-7.63, 1.89, 34.84], [-7.63, 4.76, 34.84], [-8.98, 3.93, 32.56], [-6.31, 2.82, 32.56], [-7.68, 1.92, 30.53], [-7.59, 4.78, 30.53], [-5.03, 3.8, 39.49], [-5.03, 0.93, 39.24], [-6.33, 5.72, 37.17], [-3.72, 4.76, 37.16], [-5.03, 3.8, 34.84], [-5.03, 0.93, 34.84], [-6.22, 5.64, 32.52], [-3.7, 4.7, 32.46], [-5.05, 3.66, 29.85], [-5.02, 0.93, 30.45], [-15.44, 1.89, 39.49], [-15.44, 4.76, 39.24], [-1.12, 3.8, 37.17], [-14.14, 2.85, 37.16], [-15.44, 1.89, 34.84], [-15.44, 4.76, 34.84], [-1.14, 3.77, 32.43], [-14.12, 2.86, 32.54], [-15.43, 1.86, 29.8], [-15.43, 4.72, 30.46], [-2.43, 5.72, 39.49], [-2.42, 2.84, 39.24], [-3.73, 1.89, 37.17], [-1.12, 0.93, 37.16], [-2.42, 5.72, 34.84], [-2.42, 2.85, 34.84], [-3.68, 1.86, 32.42], [-1.12, 0.93, 32.47], [-2.37, 5.57, 29.77], [-2.44, 2.83, 30.32], [-12.84, 3.8, 39.49], [-12.84, 0.93, 39.24], [-14.14, 5.72, 37.17], [-11.53, 4.76, 37.16], [-12.84, 3.8, 34.84], [-12.84, 0.93, 34.84], [-14.21, 0.02, 32.52], [-11.57, 4.78, 32.57], [-12.75, 3.72, 30.37], [-12.87, 0.91, 30.49], [-10.24, 5.72, 39.49], [-10.23, 2.84, 39.24], [-11.54, 1.89, 37.17], [-8.93, 0.93, 37.16], [-10.23, 5.72, 34.84], [-10.23, 2.85, 34.84], [-11.53, 1.85, 32.6], [-8.94, 0.97, 32.59], [-10.42, 0.36, 29.85], [-10.22, 2.9, 30.55]], "relaxed_positions_A": [[-6.43, 4.19, 6.59], [-7.25, 2.34, 7.38], [-9.83, 3.45, 7.52], [-5.35, 0.3, 7.58], [-7.86, 5.35, 7.68], [-6.76, 1.12, 8.57], [-9.36, 4.71, 8.68], [-8.48, 0.84, 9.76], [-5.86, 4.96, 9.81], [-5.86, 2.09, 9.99], [-8.46, 3.67, 10.04], [-9.38, 1.8, 11.18], [-6.77, 3.94, 11.18], [-7.87, 2.48, 12.17], [-5.27, 3.26, 12.17], [-9.92, 0.54, 12.32], [-7.32, 5.2, 12.32], [-6.51, 1.29, 13.65], [-9.11, 4.45, 13.65], [-5.7, 5.2, 14.98], [-8.3, 0.54, 14.98], [-7.75, 3.26, 15.13], [-10.35, 2.48, 15.13], [-6.25, 3.94, 16.13], [-8.85, 1.79, 16.13], [-9.77, 3.66, 17.29], [-7.16, 2.08, 17.29], [-7.16, 4.95, 17.51], [-9.77, 0.79, 17.51], [-8.85, 4.66, 18.67], [-6.25, 1.07, 18.67], [-10.35, 5.35, 19.66], [-7.75, 0.39, 19.66], [-8.3, 3.41, 19.82], [-5.7, 2.33, 19.82], [-9.11, 1.58, 21.14], [-6.51, 4.16, 21.14], [-7.32, 2.33, 22.47], [-9.92, 3.41, 22.47], [-5.27, 0.39, 22.62], [-7.87, 5.35, 22.62], [-6.8, 1.04, 23.59], [-9.36, 4.61, 23.64], [-8.51, 0.69, 24.84], [-5.86, 4.87, 24.71], [-5.83, 1.97, 25.01], [-8.38, 3.53, 24.89], [-9.5, 1.52, 26.28], [-6.67, 3.71, 25.95], [-7.91, 2.3, 27.06], [-5.3, 3.06, 27.22], [-9.86, 0.43, 27.73], [-7.3, 5.01, 27.03], [-8.86, 4.06, 28.22], [-1.23, 4.19, 6.59], [-2.04, 2.34, 7.38], [-4.62, 3.45, 7.52], [-0.14, 0.3, 7.58], [-2.66, 5.35, 7.68], [-1.56, 1.12, 8.57], [-4.16, 4.71, 8.68], [-3.27, 0.84, 9.76], [-0.65, 4.96, 9.81], [-0.65, 2.09, 9.99], [-3.25, 3.67, 10.04], [-4.17, 1.8, 11.18], [-1.56, 3.94, 11.18], [-2.66, 2.48, 12.17], [-0.06, 3.26, 12.17], [-4.72, 0.54, 12.32], [-2.11, 5.2, 12.32], [-1.3, 1.29, 13.65], [-3.9, 4.45, 13.65], [-0.49, 5.2, 14.98], [-3.09, 0.54, 14.98], [-2.54, 3.26, 15.13], [-5.15, 2.48, 15.13], [-1.04, 3.94, 16.13], [-3.64, 1.79, 16.13], [-4.56, 3.66, 17.29], [-1.96, 2.08, 17.29], [-1.96, 4.95, 17.51], [-4.56, 0.79, 17.51], [-3.64, 4.66, 18.67], [-1.04, 1.07, 18.67], [-5.15, 5.35, 19.66], [-2.54, 0.39, 19.66], [-3.09, 3.41, 19.82], [-0.49, 2.33, 19.82], [-3.9, 1.58, 21.14], [-1.3, 4.16, 21.14], [-2.11, 2.33, 22.47], [-4.72, 3.41, 22.47], [-0.06, 0.39, 22.62], [-2.66, 5.35, 22.62], [-1.54, 1.12, 23.66], [-4.13, 4.67, 23.58], [-3.2, 0.84, 24.74], [-0.72, 5.03, 24.81], [-0.63, 2.15, 24.98], [-3.29, 3.76, 25.08], [-3.97, 1.86, 26.22], [-1.69, 4.13, 26.34], [-2.46, 2.51, 27.13], [0.01, 3.64, 26.93], [-4.43, 0.42, 27.13], [-2.03, 5.25, 27.74], [-6.34, 0.96, 27.98], [-11.64, 4.19, 6.59], [-12.45, 2.34, 7.38], [-15.04, 3.45, 7.52], [-10.56, 0.3, 7.58], [-13.07, 5.35, 7.68], [-11.97, 1.12, 8.57], [-14.57, 4.71, 8.68], [-13.68, 0.84, 9.76], [-11.07, 4.96, 9.81], [-11.07, 2.09, 9.99], [-13.66, 3.67, 10.04], [-14.58, 1.8, 11.18], [-11.97, 3.94, 11.18], [-13.08, 2.48, 12.17], [-10.47, 3.26, 12.17], [-15.13, 0.54, 12.32], [-12.53, 5.2, 12.32], [-11.71, 1.29, 13.65], [-14.32, 4.45, 13.65], [-10.9, 5.2, 14.98], [-13.51, 0.54, 14.98], [-12.96, 3.26, 15.13], [-15.56, 2.48, 15.13], [-11.45, 3.94, 16.13], [-14.06, 1.79, 16.13], [-14.97, 3.66, 17.29], [-12.37, 2.08, 17.29], [-12.37, 4.95, 17.51], [-14.97, 0.79, 17.51], [-14.06, 4.66, 18.67], [-11.45, 1.07, 18.67], [-15.56, 5.35, 19.66], [-12.96, 0.39, 19.66], [-13.51, 3.41, 19.82], [-10.9, 2.33, 19.82], [-14.32, 1.58, 21.14], [-11.71, 4.16, 21.14], [-12.53, 2.33, 22.47], [-15.13, 3.41, 22.47], [-10.47, 0.39, 22.62], [-13.08, 5.35, 22.62], [-11.99, 1.02, 23.57], [-14.66, 4.69, 23.63], [-13.75, 0.83, 24.9], [-11.02, 4.87, 24.71], [-11.1, 1.89, 25.06], [-13.68, 3.67, 24.97], [-14.59, 2.03, 26.16], [-11.92, 3.86, 26.13], [-13.12, 2.71, 27.21], [-10.38, 3.16, 27.01], [-15.2, 1.22, 27.74], [-12.3, 5.29, 27.08], [-14.27, 4.98, 27.98], [-7.61, 1.89, 39.58], [-7.61, 4.75, 39.33], [-8.91, 3.8, 37.26], [-6.3, 2.84, 37.25], [-7.6, 1.89, 34.93], [-7.6, 4.76, 34.93], [-8.95, 3.91, 32.65], [-6.27, 2.84, 32.68], [-7.64, 1.91, 30.63], [-7.56, 4.8, 30.61], [-5.01, 3.8, 39.58], [-5.0, 0.93, 39.33], [-6.31, 5.71, 37.26], [-3.7, 4.76, 37.25], [-5.0, 3.8, 34.93], [-5.0, 0.93, 34.93], [-6.23, 5.66, 32.65], [-3.69, 4.7, 32.6], [-5.01, 3.72, 30.15], [-4.97, 0.9, 30.55], [-15.42, 1.89, 39.58], [-15.42, 4.75, 39.33], [-1.1, 3.8, 37.26], [-14.11, 2.84, 37.25], [-15.41, 1.89, 34.93], [-15.41, 4.76, 34.93], [-1.11, 3.78, 32.55], [-14.11, 2.85, 32.65], [-15.42, 1.87, 29.88], [-15.41, 4.69, 30.53], [-2.4, 5.71, 39.58], [-2.4, 2.84, 39.33], [-3.7, 1.89, 37.26], [-1.1, 0.93, 37.25], [-2.4, 5.71, 34.93], [-2.4, 2.84, 34.93], [-3.64, 1.84, 32.56], [-1.09, 0.92, 32.61], [-2.34, 5.58, 29.83], [-2.38, 2.79, 30.46], [-12.81, 3.8, 39.58], [-12.81, 0.93, 39.33], [-14.12, 5.71, 37.26], [-11.51, 4.76, 37.25], [-12.81, 3.8, 34.93], [-12.81, 0.93, 34.93], [-14.17, 0.01, 32.6], [-11.54, 4.78, 32.68], [-12.72, 3.74, 30.45], [-12.86, 0.9, 30.55], [-10.21, 5.71, 39.58], [-10.21, 2.84, 39.33], [-11.51, 1.89, 37.26], [-8.91, 0.93, 37.25], [-10.21, 5.71, 34.93], [-10.21, 2.84, 34.93], [-11.51, 1.86, 32.67], [-8.92, 0.97, 32.71], [-10.35, 0.35, 29.93], [-10.19, 2.91, 30.62]], "largest_force_eV_per_A": 0.125}, "notes_on_the_results": {"warnings": ["CaNb₂O₆'s bare levels, and so the dipole, are those of its partly filled plane, and may be far from a real surface's. So may the line-up, where the crystals hardly bond.", "The joined cell has rearranged, moving an atom of Ca in CaNb₂O₆ by 3.4 Å, and another search could end elsewhere.", "Relaxation hadn't settled in the joined cell (0.12 eV/Å)."]}, "run_times": ["structure search with the learned potential PET-MAD and D3 (222 atoms): 1,051 s on 16 vCPUs (AMD EPYC).", "r²SCAN+rVV10 potentials and edges of a bulk crystal in our DFT code (36 atoms): 12 s on 16 vCPUs (AMD EPYC).", "HSE06 band edges of a bulk crystal in our DFT code (36 atoms): 21 s on 60 vCPUs (AMD EPYC).", "r²SCAN+rVV10 relaxation of a slab in our DFT code, 2 runs (222 atoms): 6,943 to 8,423 s each on 16 vCPUs (AMD EPYC, Intel Xeon).", "r²SCAN+rVV10 single point of a slab in our DFT code (222 atoms): 3,391 s on 60 vCPUs (Intel Xeon).", "r²SCAN+rVV10 relaxation of a slab in our DFT code, 2 runs (60 to 162 atoms): 156 to 288 s each on 16 vCPUs (AMD EPYC).", "r²SCAN+rVV10 single point of a slab in our DFT code, 2 runs (60 to 162 atoms): 46 to 166 s each on 16 vCPUs (AMD EPYC)."]}